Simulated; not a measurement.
{"series": "Adsorption of the hydrides of Ge, As, Se and Br on Si(100)-(2×1), with one Cl on each dimer atom", "what_changes": "the element", "about": "These values are gathered from the members' own records, and the series may have further members that aren't given here. A pair of members is compared in the methods that have both. The methods disagree on it if two put it in opposite orders, each by more than any stated margin, and it's otherwise too close to tell if one is within that margin. Signs are counted likewise. A percentage is null where the mean size is within the margin. Agreement between methods doesn't show that they're right.", "quantities": [{"quantity": "adsorption energy, in eV", "methods_and_checks": ["Plane-wave PAW DFT, with one adsorbate in a periodic slab's cell. A learned potential proposed the poses, r²SCAN+rVV10 relaxed the best, and the other functionals took its lowest structure, which they relaxed again on metals and left as it was elsewhere, so another form may be lower in them. Each value is for the lowest structure found in which the adsorbate stays whole, counted from the clean slab and the free adsorbate, and is negative for binding. A member that reacted in every start, or in effect in its lowest structure, is missing. Reactions weren't searched for and no barrier was calculated, so a member with no remark on a lower product may be only metastable too. Members can also differ in their cell, as each one's coverage shows, and unlike surfaces in their slab's thickness and in how fully they're ended."], "members": [{"member": "GeH4", "note": "0.8 per nm²; no bond to the surface; its class is unchecked against measurements", "r²SCAN+rVV10": -0.14, "rev-vdW-DF2": -0.13, "RPBE-D3": -0.15, "HSE06-D3": -0.18, "ωB97M-V": -0.16}, {"member": "AsH3", "note": "0.8 per nm²; no bond to the surface; its class is unchecked against measurements", "r²SCAN+rVV10": -0.15, "rev-vdW-DF2": -0.13, "RPBE-D3": -0.15, "HSE06-D3": -0.2, "ωB97M-V": -0.17}, {"member": "H2Se", "note": "0.8 per nm²; no bond to the surface; its class is unchecked against measurements", "r²SCAN+rVV10": -0.17, "rev-vdW-DF2": -0.15, "RPBE-D3": -0.17, "HSE06-D3": -0.21, "ωB97M-V": -0.18}, {"member": "HBr", "note": "0.8 per nm²; no bond to the surface; its class is unchecked against measurements", "r²SCAN+rVV10": -0.17, "rev-vdW-DF2": -0.14, "RPBE-D3": -0.15, "HSE06-D3": -0.19, "ωB97M-V": -0.17}], "agreement": {"margin": 0.05, "all methods": {"on_each_member's_sign": {"agree": 4, "disagree": 0}, "on_each_pair's_order": {"agree": 0, "disagree": 0, "too_close_to_tell": 6}}, "rev-vdW-DF2 against r²SCAN+rVV10": {"on_each_member's_sign": {"agree": 4, "disagree": 0}, "on_each_pair's_order": {"agree": 0, "disagree": 0, "too_close_to_tell": 6}, "mean_difference": 0.02, "mean_absolute_difference_as_percent_of_the_mean_size": 12.7, "mean_absolute_difference_in_changes_between_members_as_percent_of_their_mean_size": null}, "RPBE-D3 against r²SCAN+rVV10": {"on_each_member's_sign": {"agree": 4, "disagree": 0}, "on_each_pair's_order": {"agree": 0, "disagree": 0, "too_close_to_tell": 6}, "mean_difference": 0.0025, "mean_absolute_difference_as_percent_of_the_mean_size": 4.8, "mean_absolute_difference_in_changes_between_members_as_percent_of_their_mean_size": null}, "HSE06-D3 against r²SCAN+rVV10": {"on_each_member's_sign": {"agree": 4, "disagree": 0}, "on_each_pair's_order": {"agree": 0, "disagree": 0, "too_close_to_tell": 6}, "mean_difference": -0.0375, "mean_absolute_difference_as_percent_of_the_mean_size": 23.8, "mean_absolute_difference_in_changes_between_members_as_percent_of_their_mean_size": null}, "ωB97M-V against r²SCAN+rVV10": {"on_each_member's_sign": {"agree": 4, "disagree": 0}, "on_each_pair's_order": {"agree": 0, "disagree": 0, "too_close_to_tell": 6}, "mean_difference": -0.0125, "mean_absolute_difference_as_percent_of_the_mean_size": 7.9, "mean_absolute_difference_in_changes_between_members_as_percent_of_their_mean_size": null}}}]}